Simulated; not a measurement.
{"formula": "CsLiGd2S4", "space_group": "Cmcm", "property": "band gap", "method": {"name": "HSE06, without phonons or spin–orbit coupling", "program": "dft", "known_error": "In our tests on 150 semiconductors to which it gave 1 to 4 eV, HSE06 missed the measured gap by 0.3 eV on average, and was up to about 1 eV too narrow in ionic ones."}, "notes": ["HSE06's band edges were sought on its k-mesh, at points where the ground state's bands lie at or near their edges, and where its own levels pointed to a narrower gap. So a place that symmetry doesn't fix is usually taken from those bands, and is only rough.", "HSE06 with spin–orbit coupling isn't set up here for magnets.", "Coordinates of k are in the reciprocal axes of the conventional cell.", "The remaining notes are on the crystal's structure and ground state.", "r²SCAN+rVV10 can choose the wrong magnetic order, or give one to a crystal that really has none."], "values": {"band_gap_eV": 2.81, "gap_type": "indirect", "valence_top_at": "near k = (0, 1, 0.39)", "conduction_bottom_at": "zone-boundary point k = (0, 1, 0)", "least_direct_gap_eV": 2.87, "least_direct_gap_at": "near k = (0, 1, 0.33)", "band_gap_with_spin_orbit_eV": null}, "structure": {"cell": {"a": 4.089, "b": 13.88, "c": 14.122}, "sites": [["Cs", "4c", 0, 0.1046, 0.25], ["Li", "4c", 0, 0.8254, 0.25], ["Gd", "8f", 0, 0.3658, 0.0595], ["S", "4a", 0, 0, 0], ["S", "4c", 0, 0.4104, 0.25], ["S", "8f", 0, 0.258, 0.6035]], "relaxed_in": "r²SCAN+rVV10", "starting_structure": "a guess, made by putting other elements into another crystal's structure, and relaxing or resizing it with learned potentials"}, "ground_state": {"method": "r²SCAN+rVV10", "program": "dft", "energy_above_hull_meV_per_atom": 0, "band_gap_eV": 2.23, "magnetic_order": "antiferromagnetic"}, "notes_on_the_results": {"notes": ["At their nearest, the two edges' k-points lie 0.17 Å⁻¹ apart."]}, "run_times": {"this_property": ["HSE06 single point with band energies (16 atoms, 24 k-points, bands at 5 k-points, spin-polarised): 53 s on 16 vCPUs (AMD EPYC)."]}}